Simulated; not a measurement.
{"material": "Fm-3m PbS(100) on P-31m CdAs₂O₆(10-12)", "family": "junctions of semiconductors and insulators", "design": {"substrate": "CdAs2O6", "film": "PbS", "fit": 1}, "method": "One abrupt interface between two stoichiometric slabs in vacuum, at 0 K, with the film strained to the substrate. Indices are on the axes of each space group's standard setting. Each crystal was relaxed beforehand in r²SCAN+rVV10 in VASP. The learned potential PET-MAD ranked its faces and endings, and with D3 chose the arrangement, and but for magnetic metals and some other magnets set the film's thinning and inner displacements and each slab's far face, which DFT holds as they are. r²SCAN+rVV10 in our DFT code (PAW, 480 eV, dipole correction) relaxed up to 6 Å on each side of the interface, and the same atoms of each slab alone, for up to three pairs of endings. The values are those of the pair with the highest work of separation less the cost of its two cuts, which is the potential's less what the bare slabs gain in DFT. Band edges are those of the unstrained bulk crystals in HSE06, plus any spin–orbit shift, lined up by the atoms' potentials in each slab's middle, and followed to the interface along any field there. The spin–orbit shifts of PbS are HSE06's own, on that build. They're how far the whole zone's edges move, against the mean potential, when the coupling is turned on. The spin–orbit shifts of CdAs₂O₆ are from r²SCAN in VASP.", "check_against_measurements": {"summary": "The valence offsets were compared with published measurements on 103 pairs, whatever face was measured, and the conduction offsets on 40, many of them derived from measured gaps. They were 0.91 and 0.93 eV off (root mean square). Half of the valence offsets were within 0.38 eV, but 19 missed by over 1 eV, and the worst by 3.9 eV. Sorted afterwards, those with a face that is said to be made neutral by a partly filled plane, or with a warning of a field, did no better than predicting no change, and those with a gap of over 6 eV were about 1.2 eV off. The work and the dipole are unchecked. About a fifth of the library was added after this comparison: most of its magnets, ordered alloys and semimetals, every crystal of over 24 atoms, and those with Pr, Nd or a noble gas.", "properties": {"valence offset": {"bar": "missed, with a mean error in a change of 0.92 eV, against a bar of 0.35 and 1.76 for predicting no change", "least_change_taken_as_resolved": "0.95 eV"}, "conduction offset": {"bar": "missed, with a mean error in a change of 0.70 eV, against a bar of 0.35 and 1.42 for predicting no change", "least_change_taken_as_resolved": "0.95 eV"}}}, "known_limit": "Our DFT code often warns that a k-mesh, which is shifted off Γ, lacks the crystal's symmetry. For 107 bulk crystals with that warning, the HSE06 gaps were within 0.1 eV of VASP's. Its effect on the slabs is untested.", "warnings": ["Nothing tests how far the two crystals would react in time, or whether this interface could be grown. Other faces, endings or oxygen contents can give very different values."], "caution": "Some of these results are doubtful; see the notes after them.", "substrate": {"formula": "CdAs2O6", "space_group": "P-31m", "lattice_lengths_A": [4.844, 4.844, 4.877], "face": "(10-12)", "cells_in_the_ending": 1, "outer_planes_before_relaxing": "AsO, O at 0.5 Å, CdO₂ at 0.9 Å, AsO at 1.5 Å", "on_the_relaxed_bare_face": "each element's outermost atom lies at a depth of 0.0 Å for O, 0.7 Å for As and 1.0 Å for Cd", "hse06_gap_eV": 4.2, "r2scan_rvv10_gap_without_spin_orbit_coupling_eV": 3.05, "spin_orbit_coupling_included": true, "bare_ionisation_energy_eV": 9.15, "bare_electron_affinity_eV": 4.95}, "film": {"formula": "PbS", "space_group": "Fm-3m", "lattice_lengths_A": [5.944, 5.944, 5.944], "face": "(100)", "cells_in_the_ending": 1, "outer_planes_before_relaxing": "PbS, PbS at 3.0 Å", "on_the_relaxed_bare_face": "each element's outermost atom lies at a depth of 0.0 Å for Pb and 0.0 Å for S", "note": "The lattice lengths are the unstrained crystal's, and the bare levels the strained film's.", "hse06_gap_eV": 0.3, "r2scan_rvv10_gap_without_spin_orbit_coupling_eV": 0.59, "spin_orbit_coupling_included": true, "bare_ionisation_energy_eV": 4.55, "bare_electron_affinity_eV": 4.25}, "fit": "5 cells of PbS(100) on 2 of CdAs₂O₆(10-12), with [031] along [1-210], in 94.0 Å² and 242 atoms; the film is strained by +3.3% and +3.1% in the plane and −0.8% along its normal", "values": {"valence_offset_eV": 3.43, "conduction_offset_eV": -0.46, "work_of_separation_J_per_m2": 0.59, "shortest_distance_across_A": 2.41, "interface_dipole_eV": -1.17, "alignment": "straddling (type I), with the lower conduction edge in PbS and the higher valence edge in PbS"}, "standard_errors": {}, "definitions": {"valence_offset_eV": "The film's valence edge less the substrate's.", "conduction_offset_eV": "The film's conduction edge less the substrate's.", "work_of_separation_J_per_m2": "The energy to part the interface into two relaxed slabs, with the film still strained.", "shortest_distance_across_A": "The shortest distance between an atom of the substrate and one of the film.", "interface_dipole_eV": "How far joining raises the film's levels against the substrate's, from where a common vacuum level puts them."}, "search": ["the learned potential PET-MAD, with D3's dispersion, relaxed 32 placings, and has a work of separation of 0.62 J/m² for this one", "CdAs₂O₆ ends, before relaxing and in one cell of its face, in AsO, O at 0.5 Å, CdO₂ at 0.9 Å, AsO at 1.5 Å", "PbS ends, before relaxing and in one cell of its face, in PbS, PbS at 3.0 Å"], "other_endings": [], "bonding": "shortest distance across 2.41 Å (Pb–O, the film's atom first); contacts within 1.17 times their covalent radii and 0.7 Å of both atoms' shortest: Pb–O 2.1 per nm² at 2.41–2.46 Å, S–Cd 2.1 per nm² at 2.46–2.55 Å", "structure": {"cell_A": [[9.688, 0.0, 0.0], [0.0, 9.705, 0.0], [0.0, 0.0, 56.0]], "symbols": "O As O O Cd O O As O O As O O Cd O O As O O As O O Cd O O As O O As O O Cd O O As O O As O O Cd O O As O O As O O Cd O O As O O As O O Cd O O As O O As O O Cd O O As O O As O O Cd O O As O O As O O Cd O O As O O As O O Cd O O As O O As O O Cd O O As O O As O O Cd O O As O O As O O Cd O O As O O As O O Cd O O As O O As O O Cd O O As O O As O O Cd O O As O O As O O Cd O O As O Pb S Pb S Pb S Pb S Pb S Pb S Pb S Pb S Pb S Pb S Pb S Pb S Pb S Pb S Pb S Pb S Pb S Pb S Pb S Pb S Pb S Pb S Pb S Pb S Pb S Pb S Pb S Pb S Pb S Pb S Pb S Pb S Pb S Pb S Pb S Pb S Pb S Pb S Pb S Pb S", "substrate_atoms": 162, "positions_from_the_learned_potential_A": [[0.5, 5.21, 7.21], [0.31, 3.6, 7.91], [4.35, 2.3, 7.22], [3.32, 6.84, 7.93], [4.79, 0.38, 8.25], [1.75, 3.0, 8.45], [0.88, 7.8, 8.42], [4.8, 6.2, 8.72], [4.26, 4.43, 9.19], [2.99, 9.19, 9.26], [2.41, 7.42, 9.39], [1.48, 5.88, 9.71], [0.92, 0.79, 10.18], [2.41, 3.83, 10.34], [3.92, 6.79, 10.24], [3.36, 1.66, 10.68], [2.44, 0.09, 10.93], [1.81, 8.1, 11.02], [0.62, 3.01, 11.5], [0.01, 1.29, 11.68], [3.95, 9.41, 11.9], [3.34, 4.39, 12.28], [4.85, 7.33, 12.29], [1.53, 0.62, 12.45], [0.91, 5.28, 12.8], [4.84, 3.71, 13.07], [4.24, 1.99, 13.25], [3.02, 6.64, 13.59], [2.42, 4.92, 13.77], [1.51, 3.35, 14.04], [0.91, 8.0, 14.38], [2.42, 1.28, 14.47], [3.93, 4.25, 14.56], [3.33, 8.91, 14.9], [2.42, 7.34, 15.17], [1.82, 5.61, 15.36], [0.6, 0.56, 15.7], [0.0, 8.55, 15.88], [3.93, 6.98, 16.15], [3.33, 1.93, 16.49], [4.84, 4.9, 16.58], [1.51, 7.88, 16.67], [0.91, 2.83, 17.01], [4.84, 1.26, 17.28], [4.24, 9.24, 17.46], [3.02, 4.19, 17.8], [2.42, 2.47, 17.99], [1.51, 0.9, 18.26], [0.91, 5.55, 18.6], [2.42, 8.53, 18.69], [3.93, 1.8, 18.78], [3.33, 6.46, 19.12], [2.42, 4.89, 19.39], [1.82, 3.16, 19.57], [0.6, 7.82, 19.91], [0.0, 6.09, 20.09], [3.93, 4.52, 20.36], [3.31, 9.16, 20.76], [4.82, 2.44, 20.77], [1.5, 5.41, 20.88], [0.92, 0.37, 21.28], [4.84, 8.51, 21.5], [4.24, 6.79, 21.68], [3.04, 1.68, 22.13], [2.42, 9.68, 22.28], [1.49, 8.13, 22.52], [0.88, 2.96, 22.81], [2.43, 6.02, 22.78], [3.96, 9.04, 23.05], [3.3, 3.96, 23.37], [2.4, 2.38, 23.7], [1.81, 0.62, 23.91], [0.58, 5.3, 23.9], [0.0, 3.55, 24.28], [3.91, 2.08, 24.7], [3.13, 6.87, 24.7], [9.52, 9.5, 25.0], [1.47, 2.97, 25.12], [0.8, 6.85, 26.28], [4.55, 6.22, 25.18], [4.3, 4.59, 25.85], [5.34, 5.21, 7.21], [5.16, 3.6, 7.91], [9.19, 2.3, 7.22], [8.17, 6.84, 7.93], [9.64, 0.38, 8.25], [6.6, 3.0, 8.45], [5.73, 7.8, 8.42], [9.65, 6.2, 8.72], [9.11, 4.43, 9.19], [7.84, 9.19, 9.26], [7.26, 7.42, 9.39], [6.33, 5.88, 9.71], [5.77, 0.79, 10.18], [7.26, 3.83, 10.34], [8.77, 6.79, 10.24], [8.21, 1.66, 10.68], [7.28, 0.09, 10.93], [6.66, 8.1, 11.02], [5.46, 3.01, 11.5], [4.86, 1.29, 11.68], [8.79, 9.41, 11.9], [8.18, 4.39, 12.28], [0.0, 7.33, 12.29], [6.38, 0.62, 12.45], [5.75, 5.28, 12.8], [9.69, 3.71, 13.07], [9.09, 1.99, 13.25], [7.87, 6.64, 13.59], [7.27, 4.92, 13.77], [6.36, 3.35, 14.04], [5.75, 8.0, 14.38], [7.27, 1.28, 14.47], [8.78, 4.25, 14.56], [8.18, 8.91, 14.9], [7.27, 7.34, 15.17], [6.66, 5.61, 15.36], [5.45, 0.56, 15.7], [4.84, 8.55, 15.88], [8.78, 6.98, 16.15], [8.18, 1.93, 16.49], [9.69, 4.9, 16.58], [6.36, 7.88, 16.67], [5.75, 2.83, 17.01], [9.69, 1.26, 17.28], [9.09, 9.24, 17.46], [7.87, 4.19, 17.8], [7.27, 2.47, 17.99], [6.36, 0.9, 18.26], [5.75, 5.55, 18.6], [7.27, 8.53, 18.69], [8.78, 1.8, 18.78], [8.18, 6.46, 19.12], [7.27, 4.89, 19.39], [6.66, 3.16, 19.57], [5.45, 7.82, 19.91], [4.84, 6.09, 20.09], [8.78, 4.52, 20.36], [8.17, 9.18, 20.72], [9.67, 2.43, 20.76], [6.36, 5.43, 20.89], [5.74, 0.38, 21.26], [0.01, 8.51, 21.49], [9.09, 6.8, 21.67], [7.87, 1.71, 22.1], [7.26, 0.0, 22.22], [6.35, 8.14, 22.49], [5.72, 3.01, 22.81], [7.31, 6.06, 22.83], [8.78, 9.05, 23.0], [8.16, 3.93, 23.35], [7.22, 2.4, 23.67], [6.67, 0.65, 23.87], [5.42, 5.37, 23.9], [4.84, 3.6, 24.28], [8.73, 2.04, 24.71], [8.17, 6.93, 24.76], [4.86, 9.66, 25.05], [6.32, 3.02, 25.13], [5.53, 7.42, 25.8], [9.47, 6.05, 25.26], [9.09, 4.42, 25.83], [1.51, 2.85, 48.79], [2.7, 0.11, 48.76], [2.58, 0.02, 46.0], [1.65, 2.95, 46.04], [1.6, 2.93, 42.9], [2.57, 0.01, 42.9], [2.57, 0.01, 39.96], [1.6, 2.93, 39.96], [1.6, 2.93, 37.01], [2.57, 0.01, 37.01], [2.57, 0.01, 34.06], [1.6, 2.93, 34.06], [1.51, 2.85, 31.05], [2.72, 9.68, 31.03], [2.49, 9.66, 28.19], [1.53, 2.74, 28.3], [3.45, 6.73, 48.79], [4.64, 4.0, 48.76], [4.52, 3.9, 46.0], [3.59, 6.84, 46.04], [3.54, 6.81, 42.9], [4.51, 3.9, 42.9], [4.51, 3.9, 39.96], [3.54, 6.81, 39.96], [3.54, 6.81, 37.01], [4.51, 3.9, 37.01], [4.51, 3.9, 34.06], [3.54, 6.81, 34.06], [3.51, 6.72, 31.07], [4.58, 3.84, 31.18], [4.64, 3.89, 28.19], [3.52, 6.51, 28.33], [7.32, 4.79, 48.79], [8.51, 2.06, 48.76], [8.39, 1.96, 46.0], [7.47, 4.9, 46.04], [7.42, 4.87, 42.9], [8.38, 1.96, 42.9], [8.38, 1.96, 39.96], [7.42, 4.87, 39.96], [7.42, 4.87, 37.01], [8.38, 1.96, 37.01], [8.38, 1.96, 34.06], [7.42, 4.87, 34.06], [7.34, 4.93, 30.97], [8.42, 1.88, 31.04], [8.51, 2.28, 27.67], [7.16, 5.04, 28.3], [9.26, 8.67, 48.79], [0.76, 5.94, 48.76], [0.64, 5.84, 46.0], [9.4, 8.78, 46.04], [9.35, 8.75, 42.9], [0.63, 5.84, 42.9], [0.63, 5.84, 39.96], [9.35, 8.75, 39.96], [9.35, 8.75, 37.01], [0.63, 5.84, 37.01], [0.63, 5.84, 34.06], [9.35, 8.75, 34.06], [9.2, 8.84, 31.14], [0.76, 5.77, 31.2], [0.97, 5.55, 28.3], [8.99, 9.3, 27.42], [5.39, 0.91, 48.79], [6.58, 7.88, 48.76], [6.45, 7.79, 46.0], [5.53, 1.01, 46.04], [5.48, 0.98, 42.9], [6.45, 7.78, 42.9], [6.45, 7.78, 39.96], [5.48, 0.98, 39.96], [5.48, 0.98, 37.01], [6.45, 7.78, 37.01], [6.45, 7.78, 34.06], [5.48, 0.98, 34.06], [5.45, 0.99, 31.14], [6.57, 7.85, 31.15], [6.5, 7.85, 27.97], [5.04, 0.62, 27.55]], "relaxed_positions_A": [[0.5, 5.21, 7.21], [0.31, 3.6, 7.91], [4.35, 2.3, 7.22], [3.32, 6.84, 7.93], [4.79, 0.38, 8.25], [1.75, 3.0, 8.45], [0.88, 7.8, 8.42], [4.8, 6.2, 8.72], [4.26, 4.43, 9.19], [2.99, 9.19, 9.26], [2.41, 7.42, 9.39], [1.48, 5.88, 9.71], [0.92, 0.79, 10.18], [2.41, 3.83, 10.34], [3.92, 6.79, 10.24], [3.36, 1.66, 10.68], [2.44, 0.09, 10.93], [1.81, 8.1, 11.02], [0.62, 3.01, 11.5], [0.01, 1.29, 11.68], [3.95, 9.41, 11.9], [3.34, 4.39, 12.28], [4.85, 7.33, 12.29], [1.53, 0.62, 12.45], [0.91, 5.28, 12.8], [4.84, 3.71, 13.07], [4.24, 1.99, 13.25], [3.02, 6.64, 13.59], [2.42, 4.92, 13.77], [1.51, 3.35, 14.04], [0.91, 8.0, 14.38], [2.42, 1.28, 14.47], [3.93, 4.25, 14.56], [3.33, 8.91, 14.9], [2.42, 7.34, 15.17], [1.82, 5.61, 15.36], [0.6, 0.56, 15.7], [0.0, 8.55, 15.88], [3.93, 6.98, 16.15], [3.33, 1.93, 16.49], [4.84, 4.9, 16.58], [1.51, 7.88, 16.67], [0.91, 2.83, 17.01], [4.84, 1.26, 17.28], [4.24, 9.24, 17.46], [3.02, 4.19, 17.8], [2.42, 2.47, 17.99], [1.51, 0.9, 18.26], [0.91, 5.55, 18.6], [2.42, 8.53, 18.69], [3.93, 1.8, 18.78], [3.33, 6.46, 19.12], [2.42, 4.89, 19.39], [1.82, 3.16, 19.57], [0.6, 7.82, 19.91], [0.0, 6.09, 20.09], [3.93, 4.52, 20.36], [3.32, 9.16, 20.75], [4.81, 2.43, 20.8], [1.5, 5.41, 20.88], [0.92, 0.37, 21.27], [4.84, 8.51, 21.51], [4.25, 6.78, 21.67], [3.03, 1.7, 22.12], [2.42, 9.69, 22.27], [1.5, 8.13, 22.5], [0.88, 2.98, 22.8], [2.43, 6.02, 22.81], [3.96, 9.04, 23.04], [3.32, 3.96, 23.35], [2.39, 2.4, 23.69], [1.81, 0.64, 23.88], [0.58, 5.3, 23.91], [-0.01, 3.55, 24.28], [3.91, 2.09, 24.66], [3.13, 6.9, 24.7], [9.5, 9.53, 25.03], [1.47, 2.99, 25.11], [0.82, 6.84, 26.29], [4.54, 6.24, 25.21], [4.28, 4.58, 25.83], [5.34, 5.21, 7.21], [5.16, 3.6, 7.91], [9.19, 2.3, 7.22], [8.17, 6.84, 7.93], [9.64, 0.38, 8.25], [6.6, 3.0, 8.45], [5.73, 7.8, 8.42], [9.65, 6.2, 8.72], [9.11, 4.43, 9.19], [7.84, 9.19, 9.26], [7.26, 7.42, 9.39], [6.33, 5.88, 9.71], [5.77, 0.79, 10.18], [7.26, 3.83, 10.34], [8.77, 6.79, 10.24], [8.21, 1.66, 10.68], [7.28, 0.09, 10.93], [6.66, 8.1, 11.02], [5.46, 3.01, 11.5], [4.86, 1.29, 11.68], [8.79, 9.41, 11.9], [8.18, 4.39, 12.28], [0.0, 7.33, 12.29], [6.38, 0.62, 12.45], [5.75, 5.28, 12.8], [9.69, 3.71, 13.07], [9.09, 1.99, 13.25], [7.87, 6.64, 13.59], [7.27, 4.92, 13.77], [6.36, 3.35, 14.04], [5.75, 8.0, 14.38], [7.27, 1.28, 14.47], [8.78, 4.25, 14.56], [8.18, 8.91, 14.9], [7.27, 7.34, 15.17], [6.66, 5.61, 15.36], [5.45, 0.56, 15.7], [4.84, 8.55, 15.88], [8.78, 6.98, 16.15], [8.18, 1.93, 16.49], [9.69, 4.9, 16.58], [6.36, 7.88, 16.67], [5.75, 2.83, 17.01], [9.69, 1.26, 17.28], [9.09, 9.24, 17.46], [7.87, 4.19, 17.8], [7.27, 2.47, 17.99], [6.36, 0.9, 18.26], [5.75, 5.55, 18.6], [7.27, 8.53, 18.69], [8.78, 1.8, 18.78], [8.18, 6.46, 19.12], [7.27, 4.89, 19.39], [6.66, 3.16, 19.57], [5.45, 7.82, 19.91], [4.84, 6.09, 20.09], [8.78, 4.52, 20.36], [8.18, 9.17, 20.72], [9.66, 2.43, 20.8], [6.35, 5.42, 20.88], [5.75, 0.37, 21.23], [0.01, 8.52, 21.5], [9.09, 6.8, 21.66], [7.84, 1.71, 22.07], [7.25, 0.0, 22.21], [6.35, 8.14, 22.47], [5.72, 3.03, 22.8], [7.31, 6.07, 22.87], [8.78, 9.07, 22.99], [8.16, 3.94, 23.32], [7.22, 2.41, 23.66], [6.66, 0.66, 23.84], [5.4, 5.39, 23.9], [4.85, 3.63, 24.28], [8.73, 2.03, 24.64], [8.19, 6.95, 24.76], [4.89, 9.68, 25.1], [6.32, 3.03, 25.11], [5.55, 7.43, 25.78], [9.47, 6.06, 25.29], [9.08, 4.42, 25.81], [1.54, 2.83, 48.74], [2.73, 0.1, 48.71], [2.6, 0.0, 45.96], [1.68, 2.94, 46.0], [1.63, 2.91, 42.86], [2.6, -0.0, 42.86], [2.6, -0.0, 39.92], [1.63, 2.91, 39.92], [1.63, 2.91, 36.97], [2.6, -0.0, 36.97], [2.6, -0.0, 34.02], [1.63, 2.91, 34.02], [1.67, 2.79, 31.04], [2.61, 9.71, 30.99], [2.5, 9.63, 28.16], [1.65, 2.7, 28.26], [3.47, 6.71, 48.74], [4.66, 3.98, 48.71], [4.54, 3.89, 45.96], [3.62, 6.82, 46.0], [3.57, 6.79, 42.86], [4.53, 3.88, 42.86], [4.53, 3.88, 39.92], [3.57, 6.79, 39.92], [3.57, 6.79, 36.97], [4.53, 3.88, 36.97], [4.53, 3.88, 34.02], [3.57, 6.79, 34.02], [3.61, 6.71, 31.06], [4.53, 3.89, 31.13], [4.74, 3.87, 28.2], [3.59, 6.5, 28.26], [7.35, 4.77, 48.74], [8.54, 2.04, 48.71], [8.42, 1.94, 45.96], [7.49, 4.88, 46.0], [7.44, 4.85, 42.86], [8.41, 1.94, 42.86], [8.41, 1.94, 39.92], [7.44, 4.85, 39.92], [7.44, 4.85, 36.97], [8.41, 1.94, 36.97], [8.41, 1.94, 34.02], [7.44, 4.85, 34.02], [7.45, 4.86, 30.97], [8.36, 1.94, 30.91], [8.58, 2.24, 27.93], [7.26, 5.03, 28.27], [9.29, 8.65, 48.74], [0.79, 5.92, 48.71], [0.67, 5.83, 45.96], [9.43, 8.76, 46.0], [9.38, 8.73, 42.86], [0.66, 5.82, 42.86], [0.66, 5.82, 39.92], [9.38, 8.73, 39.92], [9.38, 8.73, 36.97], [0.66, 5.82, 36.97], [0.66, 5.82, 34.02], [9.38, 8.73, 34.02], [9.34, 8.7, 31.16], [0.7, 5.95, 31.13], [1.05, 5.5, 28.28], [9.06, 9.26, 27.44], [5.41, 0.89, 48.74], [6.6, 7.86, 48.71], [6.48, 7.77, 45.96], [5.55, 1.0, 46.0], [5.5, 0.97, 42.86], [6.47, 7.76, 42.86], [6.47, 7.76, 39.92], [5.5, 0.97, 39.92], [5.5, 0.97, 36.97], [6.47, 7.76, 36.97], [6.47, 7.76, 34.02], [5.5, 0.97, 34.02], [5.55, 0.93, 31.12], [6.53, 7.89, 31.09], [6.54, 7.82, 28.0], [5.09, 0.62, 27.56]], "largest_force_eV_per_A": 0.216}, "notes_on_the_results": {"warnings": ["Spin–orbit coupling may close or invert PbS's gap, so its edges may be out by a few tenths of an eV.", "The comparison with measurements had no search of the whole zone, and took every spin–orbit shift from r²SCAN, so it doesn't test how the edges of PbS are found here."]}, "run_times": ["structure search with the learned potential PET-MAD and D3 (242 atoms): 837 s on 16 vCPUs (AMD EPYC).", "r²SCAN+rVV10 potentials and edges of a bulk crystal in our DFT code, 2 runs (2 to 9 atoms): 5 to 6 s each on 16 vCPUs (AMD EPYC).", "HSE06 band edges of a bulk crystal in our DFT code, 2 runs (2 to 9 atoms): 8 to 12 s each on 16 vCPUs (AMD EPYC).", "r²SCAN+rVV10 relaxation of a slab in our DFT code, 3 runs (80 to 242 atoms): 22 to 1,292 s each on 16 vCPUs (AMD EPYC).", "r²SCAN+rVV10 single point of a slab in our DFT code, 3 runs (80 to 242 atoms): 36 to 218 s each on 16 vCPUs (AMD EPYC, Intel Xeon).", "HSE06 band edges of CdAs₂O₆, at listed points and over the zone, in our DFT code (9 atoms): 9 s on 16 vCPUs (AMD EPYC).", "HSE06 band edges of PbS, at listed points and over the zone, in our DFT code (2 atoms): 9 s on 16 vCPUs (AMD EPYC).", "HSE06 band edges of PbS over the zone, without and with spin–orbit coupling, each started from r²SCAN, in our DFT code (2 atoms): 54 s on 16 vCPUs (Intel Xeon)."]}